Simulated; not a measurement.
{"series": "3 layers of MoS₂, stacked as AbA CaC AbA", "what_changes": "the vertical field", "about": "These values are gathered from the members' own records, and the series may have further members that aren't given here. A pair of members is compared in the methods that have both. The methods disagree on it if two put it in opposite orders, each by more than any stated margin, and it's otherwise too close to tell if one is within that margin. Signs are counted likewise. A percentage is null where the mean size is within the margin. Agreement between methods doesn't show that they're right.", "quantities": [{"quantity": "the gap in the stack, in eV", "methods_and_checks": ["Plane-wave PAW DFT in VASP, for free-standing layers with static nuclei, each in its method's own structure. Any values in HSE06 or the RPA are instead single points on the r²SCAN+rVV10 structures. Each layer's type of structure is assumed, and it may never have been made in that form. A stacking's letters are its planes' sites from the bottom, with capitals for the anions and a space between layers. A step is the electrostatic potential in the vacuum above less that below. The response to a field wasn't checked against measurements. The atoms are held."], "members": [{"member": "−2 V/nm", "r²SCAN+rVV10": 0.968, "rev-vdW-DF2": 0.992, "LDA": 0.904, "HSE06": 1.352}, {"member": "−1 V/nm", "r²SCAN+rVV10": 1.112, "rev-vdW-DF2": 1.053, "LDA": 0.942}, {"member": "−0.4 V/nm", "r²SCAN+rVV10": 1.175, "rev-vdW-DF2": 1.07, "LDA": 0.953}, {"member": "0 V/nm", "r²SCAN+rVV10": 1.177, "rev-vdW-DF2": 1.074, "LDA": 0.955, "HSE06": 1.587}, {"member": "+0.4 V/nm", "r²SCAN+rVV10": 1.175, "rev-vdW-DF2": 1.07, "LDA": 0.953}, {"member": "+1 V/nm", "r²SCAN+rVV10": 1.112, "rev-vdW-DF2": 1.053, "LDA": 0.942}, {"member": "+2 V/nm", "r²SCAN+rVV10": 0.968, "rev-vdW-DF2": 0.992, "LDA": 0.904, "HSE06": 1.352}], "agreement": {"margin": 0.003, "all methods": {"on_each_member's_sign": {"agree": 7, "disagree": 0}, "on_each_pair's_order": {"agree": 16, "disagree": 0, "too_close_to_tell": 5}}, "rev-vdW-DF2 against r²SCAN+rVV10": {"on_each_member's_sign": {"agree": 7, "disagree": 0}, "on_each_pair's_order": {"agree": 16, "disagree": 0, "too_close_to_tell": 5}, "mean_difference": -0.0547, "mean_absolute_difference_as_percent_of_the_mean_size": 6.2, "mean_absolute_difference_in_changes_between_members_as_percent_of_their_mean_size": 62.4}, "LDA against r²SCAN+rVV10": {"on_each_member's_sign": {"agree": 7, "disagree": 0}, "on_each_pair's_order": {"agree": 16, "disagree": 0, "too_close_to_tell": 5}, "mean_difference": -0.162, "mean_absolute_difference_as_percent_of_the_mean_size": 14.8, "mean_absolute_difference_in_changes_between_members_as_percent_of_their_mean_size": 76.3}, "HSE06 against r²SCAN+rVV10": {"on_each_member's_sign": {"agree": 3, "disagree": 0}, "on_each_pair's_order": {"agree": 2, "disagree": 0, "too_close_to_tell": 1}, "mean_difference": 0.393, "mean_absolute_difference_as_percent_of_the_mean_size": 37.8, "mean_absolute_difference_in_changes_between_members_as_percent_of_their_mean_size": 12.4}}}]}